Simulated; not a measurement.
{"property": "nucleation of a metal on a surface: a small cluster, flat against heaped", "metal": "Pd", "atoms": 5, "substrate": "bare ZrN(100)", "series": ["Pd clusters on bare ZrN(100), by the number of atoms", "Clusters of 5 atoms on bare ZrN(100), by the metal", "Clusters of 5 Pd atoms, by the substrate"], "slab": "The slab was cut from the bulk crystal, with 4 atomic layers. The lowest 2 are held at the bulk's places. Its cell has 104 atoms. ", "method": "Plane-wave PAW DFT, with a dipole correction, a 3×3 k-mesh and 0.15 eV of Gaussian smearing, from which the energies are extrapolated to none. r²SCAN+rVV10 (cutoff 510 eV) chose the structures. RPBE (510 eV) and PBEsol (510 eV) relaxed those again wherever they give a value, with no wider search. All are on r²SCAN+rVV10's lattice. In the DFT code each final energy had a search for lower electronic states with collinear spins, which doesn't try every magnetic order. There is no spin–orbit, zero-point or thermal term, and no vibrations were calculated. The free atom is in each method's lowest state, which needn't be the real atom's.", "search": "The learned potentials PET-MAD-S v1.6.0 and PET-OMat-S v1.0.0 (with D3) and a third one relaxed 470 random, grown and altered starts, and any that split or came within 4.3 Å of its periodic image was dropped. r²SCAN+rVV10 at 450 eV on a 2×2 k-mesh shifted off Γ began to relax 23 of their low structures, and went on with 5, of which 3 had the full settings. A potential also chose some of the relaxations' steps, but every structure here ends on DFT's own forces (at most 0.06 eV/Å, or 0.08 in the other relaxed methods).", "definitions": "A cluster is heaped if an atom sits on top of others, or stands over 1.2 Å above one and clearly further from the slab, so an upright one counts. Any other is called flat, and can be tilted, puckered or even three-dimensional. Either may be a saddle. One under which a bond of the slab has parted counts apart, as reacted. Reactions, alloying and defects weren't searched for. But for their difference, the energies are of the lower of flat and heaped, and a positive binding is a gain.", "known_errors": "This method missed our own marks against measurements. In r²SCAN+rVV10, dimers' binding on metals had a median error of 47% (0.09 eV; always guessing the measured median gives 34%), too strong in 6 of 14, with the right sign in 10 of 11 changes over 0.1 eV. Lone atoms' binding, nearly all on metals, had a median error of 26% (0.53 eV; always guessing the measured median gives 15%), too strong in 21 of 26, with the right sign in 48 of 62 changes over 0.1 eV. Whether the flat cluster of six is the lower gave the observed wetting in 50 of 59 pairs, and wrongly said 'wets' in 9 and 'does not wet' in 0, while guessing that metals alone are wetted gets 50. No nitride, silica or passivated face was among these. A search of twice the effort from another seed, on 25 random pairs of this sort, ended over 0.1 eV lower for 8 of 129 structures and as much higher for 1 (by at most 1.2 eV, or 11% of that one's binding against free atoms). It found 6 forms that the first hadn't, and missed 3. With a denser mesh (and a metal one layer thicker) or a wider sheet, the binding per atom of 12 clusters of four against free atoms moved by at most 0.09 eV (2%). Heaped less flat moved by at most 0.11 eV (10% of its mean size), but for one case whose new search missed the lowest heap, by 2.0 eV.", "doubts": ["Bulk Pd is magnetic in r²SCAN+rVV10 and RPBE, which the real metal isn't.", "Some of these results are doubtful; see the notes after them."], "energies_eV": {"heaped less flat, for the whole cluster (positive if flat is lower)": {"r²SCAN+rVV10": -0.43, "RPBE": -0.36, "PBEsol": -0.93}, "binding per atom, against lone adatoms": {"r²SCAN+rVV10": 0.52, "RPBE": 0.46, "PBEsol": 0.66}, "binding of the last atom, against a lone adatom": {"r²SCAN+rVV10": 0.91, "RPBE": 0.66, "PBEsol": 1.09}, "energy per atom over the bulk metal": {"r²SCAN+rVV10": 0.45, "RPBE": 0.27, "PBEsol": 0.45}, "binding per atom, against free atoms": {"r²SCAN+rVV10": 3.99, "RPBE": 2.82, "PBEsol": 3.99}, "binding against two clusters, of 3 and 2 atoms": {"r²SCAN+rVV10": 1.19, "RPBE": 0.91, "PBEsol": 1.38}}, "agreement_on_the_sign": {"heaped less flat, for the whole cluster (positive if flat is lower)": "all 3 methods agree", "binding per atom, against lone adatoms": "all 3 methods agree"}, "structures_in_r²SCAN+rVV10": {"surface_cell_ang": [[11.67, 0.0], [0.0, 11.67]], "flat": {"shape": "planar", "raised_atoms": 0, "distances_between_neighbours_ang": [2.68, 2.68, 2.72, 2.72, 2.73, 2.85, 2.89], "each_atom's_nearest_in_the_slab_ang": ["N 2.20", "Zr 2.67", "Zr 2.64, N 2.95, Zr 2.95", "N 2.13", "Zr 2.62, N 2.73, Zr 2.77"], "heights_over_the_clean_slab's_highest_atom_but_H_ang": [1.94, 2.49, 2.35, 1.9, 2.23], "largest_move_of_a_slab_atom_but_H_ang": 0.28, "bader_charge_e": -2.25, "atoms'_Hirshfeld_moments_muB": [0.0, 0.0, 0.0, 0.0, 0.0], "moment_of_the_cell_muB": 0.0, "work_function_eV": 3.89, "binding_within_the_cluster_lifted_off_and_frozen_eV": 7.97, "binding_of_that_frozen_cluster_to_the_slab_eV": 11.55, "distance_to_its_periodic_image_ang": 6.9, "atoms_from_its_middle_ang": ["Pd 0.23 -2.90 -0.24", "Pd -0.72 -0.40 0.31", "Pd 0.61 1.92 0.17", "Pd 1.93 -0.57 -0.28", "Pd -2.06 1.95 0.05"], "nearest_slab_atoms_ang": ["N 2.38 -0.75 -2.36", "N 0.56 -3.51 -2.33", "Zr 0.03 -1.14 -2.15", "Zr -2.60 0.58 -2.11", "Zr 1.88 1.53 -2.12", "N -3.10 2.88 -2.29", "Zr -0.80 3.22 -2.07", "N -0.37 1.03 -2.47", "Zr -1.73 -3.88 -2.23", "N 1.44 3.77 -2.26", "Zr 2.78 -3.00 -2.24", "N -2.21 -1.64 -2.32", "Zr 4.58 -0.29 -2.28"]}, "heaped": {"shape": "three-dimensional", "raised_atoms": 1, "distances_between_neighbours_ang": [2.67, 2.67, 2.67, 2.67, 2.82, 2.82, 2.82, 2.82], "each_atom's_nearest_in_the_slab_ang": ["N 2.09", "N 2.09", "N 2.09", "N 2.09", "Zr 3.67"], "heights_over_the_clean_slab's_highest_atom_but_H_ang": [1.87, 1.87, 1.87, 1.87, 3.64], "largest_move_of_a_slab_atom_but_H_ang": 0.2, "bader_charge_e": -1.7, "atoms'_Hirshfeld_moments_muB": [0.0, 0.0, 0.0, 0.0, 0.0], "moment_of_the_cell_muB": 0.0, "work_function_eV": 3.57, "binding_within_the_cluster_lifted_off_and_frozen_eV": 9.26, "binding_of_that_frozen_cluster_to_the_slab_eV": 10.69, "distance_to_its_periodic_image_ang": 7.8, "atoms_from_its_middle_ang": ["Pd -0.39 1.95 -0.36", "Pd -1.95 -0.39 -0.36", "Pd 0.39 -1.95 -0.35", "Pd 1.95 0.39 -0.35", "Pd 0.00 0.00 1.42"], "nearest_slab_atoms_ang": ["N -0.46 2.29 -2.41", "N -2.29 -0.46 -2.41", "N 0.46 -2.30 -2.41", "N 2.30 0.46 -2.41", "Zr 0.00 0.00 -2.25", "Zr -2.74 1.82 -2.27", "Zr 1.82 2.73 -2.27", "Zr -1.82 -2.74 -2.27", "Zr 2.74 -1.83 -2.27", "Zr -0.91 4.50 -2.32", "Zr -4.50 -0.91 -2.32", "Zr 4.50 0.91 -2.32", "Zr 0.91 -4.51 -2.32"]}}, "lone_adatom": {"binding_against_the_free_atom_eV": {"r²SCAN+rVV10": 3.47, "RPBE": 2.36, "PBEsol": 3.33}, "in_r²SCAN+rVV10": {"each_atom's_nearest_in_the_slab_ang": ["N 2.08"], "heights_over_the_clean_slab's_highest_atom_but_H_ang": [1.85], "largest_move_of_a_slab_atom_but_H_ang": 0.23, "bader_charge_e": -0.71, "atoms'_Hirshfeld_moments_muB": [0.6], "moment_of_the_cell_muB": 0.5, "work_function_eV": 2.98}}, "free_atom's_unpaired_electrons": {"r²SCAN+rVV10": 0.0, "RPBE": 0.0, "PBEsol": 0.0}, "bulk_metal_cohesive_energy_eV": {"r²SCAN+rVV10": 4.44, "RPBE": 3.09, "PBEsol": 4.44}, "clean_slab_in_r²SCAN+rVV10": {"work_function_eV": 2.29}, "other_runs": "Those of the lone adatom, the clean slab and the other references are in this pair's record of two atoms, and each smaller cluster's in its own.", "notes_on_the_results": {"doubts": ["The program questioned the state or energy of the flat cluster of 4 in RPBE (density_in_vacuum), the heaped cluster of 4 in r²SCAN+rVV10 (density_in_vacuum), the heaped cluster of 4 in RPBE (density_in_vacuum), the heaped cluster in r²SCAN+rVV10 (density_in_vacuum) and the heaped cluster in RPBE (density_in_vacuum)."]}, "run_times": ["relaxations with a learned potential, and not DFT, 5 runs (109 atoms): 1 to 23 s each on one shared H100.", "search for a cluster's structures on the learned potential PET-MAD-S v1.6.0 (109 atoms): 345 s on 8 vCPUs (Intel Xeon).", "search for a cluster's structures on the learned potential PET-OMat-S v1.0.0 (109 atoms): 345 s on 8 vCPUs (AMD EPYC).", "r²SCAN+rVV10 points of a first look at a cluster, in the DFT code, 11 runs (109 atoms): 104 to 479 s each on 8 vCPUs (AMD EPYC, Intel Xeon).", "r²SCAN+rVV10 points of a first look at a cluster (first steps chosen on PET-OMat-S v1.0.0, corrected to them), in the DFT code, 7 runs (109 atoms): 115 to 506 s each on 8 vCPUs (AMD EPYC, Intel Xeon).", "r²SCAN+rVV10 points of a first look at a cluster (first steps chosen on PET-MAD-S v1.6.0, corrected to them), in the DFT code, 5 runs (109 atoms): 122 to 195 s each on 8 vCPUs (AMD EPYC).", "r²SCAN+rVV10 points that relax a cluster, with the search for lower states (first steps chosen on PET-OMat-S v1.0.0, corrected to them), in the DFT code (109 atoms): 1,191 s on 32 vCPUs (AMD EPYC).", "r²SCAN+rVV10 points that relax a cluster, with the search for lower states, in the DFT code (109 atoms): 933 s on 32 vCPUs (AMD EPYC).", "r²SCAN+rVV10 points that relax a cluster, with the search for lower states (first steps chosen on PET-MAD-S v1.6.0, corrected to them), in the DFT code (109 atoms): 562 s on 32 vCPUs (AMD EPYC).", "RPBE points that relax a cluster, with the search for lower states (first steps chosen on PET-OMat-S v1.0.0, corrected to them), in the DFT code (109 atoms): 391 s on 32 vCPUs (Intel Xeon).", "PBEsol points that relax a cluster, with the search for lower states (first steps chosen on PET-OMat-S v1.0.0, corrected to them), in the DFT code (109 atoms): 480 s on 32 vCPUs (AMD EPYC).", "r²SCAN+rVV10 single points of a cluster lifted off its slab, with the search for lower states, in the DFT code, 2 runs (5 atoms): 162 to 279 s each on 8 vCPUs (AMD EPYC 9755).", "RPBE points that relax a cluster, with the search for lower states (first steps chosen on PET-MAD-S v1.6.0, corrected to them), in the DFT code (109 atoms): 315 s on 32 vCPUs (AMD EPYC).", "PBEsol points that relax a cluster, with the search for lower states (first steps chosen on PET-MAD-S v1.6.0, corrected to them), in the DFT code (109 atoms): 324 s on 32 vCPUs (AMD EPYC)."]}